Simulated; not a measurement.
{"formula": "Cs2BO2(OH)", "space_group": "Pnma", "property": "effective masses", "method": {"name": "r²SCAN without spin–orbit coupling or phonons, as the bare bands' conductivity masses, averaged over each edge's carriers at 300 K", "program": "The DFT code and BoltzTraP2 26.3.1", "known_error": "We have no test on bands as narrow as its holes', whose masses depend strongly on the functional, and whose real carriers often hop as small polarons, while in our tests the electrons' masses of 12 semiconductors were 8% off HSE06's."}, "notes": ["A carrier's mass is the harmonic mean over directions.", "The distance to the next band is the least at one k-point, among the states within 0.1 eV of the edge.", "The remaining notes are on the crystal's structure and ground state.", "The gap in r²SCAN is typically 20 to 30% too narrow, by our tests."], "structure": {"cell": {"a": 9.633, "b": 4.716, "c": 11.539}, "sites": [["Cs", "4c", 0.0707, 0.25, 0.1173], ["Cs", "4c", 0.1648, 0.25, 0.441], ["H", "4c", 0.4418, 0.25, 0.769], ["B", "4c", 0.1556, 0.25, 0.7575], ["O", "4c", 0.0295, 0.25, 0.6859], ["O", "4c", 0.1405, 0.25, 0.874], ["O", "4c", 0.2762, 0.25, 0.6972]], "relaxed_in": "r²SCAN", "starting_structure": "a guess, made by putting other elements into another crystal's structure, and relaxing or resizing it with learned potentials"}, "values": {"electron_mass_mₑ": 0.51, "electron_masses_by_direction_mₑ": {"along a": 0.44, "along b": 0.49, "along c": 0.65}, "electron_density_of_states_mass_mₑ": 0.5, "effective_density_of_conduction_states_at_300_K_per_cm3": 8.9e+18, "conduction_bottom_at": "Γ", "distance_to_the_next_conduction_band_eV": 0.3, "hole_mass_mₑ": 4.8, "hole_masses_by_direction_mₑ": {"along a": 2.1, "along c": 9.1, "along b": 18}, "hole_density_of_states_mass_mₑ": 6.3, "effective_density_of_valence_states_at_300_K_per_cm3": 4e+20, "valence_top_at": "Γ", "distance_to_the_next_valence_band_eV": 0.0}, "ground_state": {"method": "r²SCAN", "program": "dft", "energy_above_hull_meV_per_atom": 0, "magnetic_order": "none"}, "run_times": {"this_property": ["r²SCAN single point with band energies, 6 runs (28 atoms, 16 k-points): from 6 s (bands at 21 k-points) to 43 s (bands at 136 k-points) on 16 vCPUs, summing to 2.3 min.", "r²SCAN single point with band energies (28 atoms, 16 k-points, bands at 1 k-point): 23 s on 4 vCPUs (Intel Xeon).", "BoltzTraP2, band interpolation and Boltzmann transport (28 atoms, 7 bands, 350 irreducible k-points): 8 s on 4 vCPUs (AMD EPYC).", "Together these used 39 vCPU-minutes."]}}